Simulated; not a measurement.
{"series": "added HX (7.3 per nm², or 9/4 for each (1×1) cell of the unreconstructed face), on bare Cu₂O(111)", "what_changes": "the halogen X", "about": "These values are gathered from the members' own records, and the series may have further members that aren't given here. A pair of members is compared in the methods that have both. The methods disagree on it if two put it in opposite orders, each by more than any stated margin, and it's otherwise too close to tell if one is within that margin. Signs are counted likewise. A percentage is null where the mean size is within the margin. Agreement between methods doesn't show that they're right.", "quantities": [{"quantity": "the mean energy of HX(g) → HX(surface, split or whole), in eV", "methods_and_checks": ["r²SCAN+rVV10, on the lowest structures that a search on learned potentials and DFT's relaxations found. A mean or a change counts from the starting surface. RPBE, rev-vdW-DF2 and HSE06 are single points on the r²SCAN+rVV10 structures and lattice, and of those only rev-vdW-DF2 has dispersion. The cell keeps the untreated lattice, so a modified layer can be strained. Energies have no zero-point, thermal or spin–orbit terms, and none is a barrier. These values haven't been checked against measurements."], "members": [{"member": "F", "note": "Back bonds broken in the cell: 7. Added atoms that lie beneath a neighbour, other than H on N, O or a halogen: 0. Atoms other than H, N, O, S and halogens that lie over 1.2 Å from the starting places that they best match: 4 Cu (up to 1.6 Å). Still whole: 5 of the 9 HF. New bonds among the surface's own atoms: 16 Cu–Cu.", "r²SCAN+rVV10": -1.0, "RPBE": -0.61, "rev-vdW-DF2": -0.89, "HSE06": -0.93}, {"member": "Cl", "note": "Back bonds broken in the cell: 28. Added atoms that lie beneath a neighbour, other than H on N, O or a halogen: 2. Atoms other than H, N, O, S and halogens that lie over 1.2 Å from the starting places that they best match: 9 Cu (up to 2.8 Å; 4 lifted by over 1.5 Å, and at most 2.8). With so many moved, another matching of the atoms could give far fewer broken and new bonds. Still whole: 0 of the 9 HCl. New bonds among the surface's own atoms: 10 Cu–Cu and 2 Cu–O. Formed, and still on the surface: 3 H₂O (3 bonded to an atom of the surface).", "r²SCAN+rVV10": -1.57, "RPBE": -0.96, "rev-vdW-DF2": -1.39, "HSE06": -1.47}, {"member": "Br", "note": "Back bonds broken in the cell: 28. Added atoms that lie beneath a neighbour, other than H on N, O or a halogen: 2. Atoms other than H, N, O, S and halogens that lie over 1.2 Å from the starting places that they best match: 9 Cu (up to 2.8 Å; 4 lifted by over 1.5 Å, and at most 2.7). With so many moved, another matching of the atoms could give far fewer broken and new bonds. Still whole: 0 of the 9 HBr. New bonds among the surface's own atoms: 14 Cu–Cu and 2 Cu–O. Formed, and still on the surface: 3 H₂O (3 bonded to an atom of the surface).", "r²SCAN+rVV10": -1.74, "RPBE": -1.08, "rev-vdW-DF2": -1.55, "HSE06": -1.62}], "agreement": {"margin": 0.03, "all methods": {"on_each_member's_sign": {"agree": 3, "disagree": 0}, "on_each_pair's_order": {"agree": 3, "disagree": 0}}, "RPBE against r²SCAN+rVV10": {"on_each_member's_sign": {"agree": 3, "disagree": 0}, "on_each_pair's_order": {"agree": 3, "disagree": 0}, "mean_difference": 0.553, "mean_absolute_difference_as_percent_of_the_mean_size": 38.5, "mean_absolute_difference_in_changes_between_members_as_percent_of_their_mean_size": 36.5}, "rev-vdW-DF2 against r²SCAN+rVV10": {"on_each_member's_sign": {"agree": 3, "disagree": 0}, "on_each_pair's_order": {"agree": 3, "disagree": 0}, "mean_difference": 0.16, "mean_absolute_difference_as_percent_of_the_mean_size": 11.1, "mean_absolute_difference_in_changes_between_members_as_percent_of_their_mean_size": 10.8}, "HSE06 against r²SCAN+rVV10": {"on_each_member's_sign": {"agree": 3, "disagree": 0}, "on_each_pair's_order": {"agree": 3, "disagree": 0}, "mean_difference": 0.0967, "mean_absolute_difference_as_percent_of_the_mean_size": 6.7, "mean_absolute_difference_in_changes_between_members_as_percent_of_their_mean_size": 6.8}}}, {"quantity": "the rise of the vacuum level over the slab's inside, in eV", "methods_and_checks": ["r²SCAN+rVV10, on the lowest structures that a search on learned potentials and DFT's relaxations found. A mean or a change counts from the starting surface. RPBE, rev-vdW-DF2 and HSE06 are single points on the r²SCAN+rVV10 structures and lattice, and of those only rev-vdW-DF2 has dispersion. The cell keeps the untreated lattice, so a modified layer can be strained. Energies have no zero-point, thermal or spin–orbit terms, and none is a barrier. These values haven't been checked against measurements. A rebuilt layer's shift of levels depends on the structure that its search ended in, which all the methods share. In 76 such layers a second search moved it by a mean 22% (0.24 eV) in r²SCAN+rVV10, and by up to 2 eV, with a change of sign. It moved 78 plain overlayers' shifts by a mean 4%, and seven of those by 0.05 to 0.5 eV."], "members": [{"member": "F", "r²SCAN+rVV10": 1.24, "RPBE": 1.26, "rev-vdW-DF2": 1.21, "HSE06": 1.47}, {"member": "Cl", "r²SCAN+rVV10": 0.18, "RPBE": 0.24, "rev-vdW-DF2": 0.15, "HSE06": 0.41}, {"member": "Br", "r²SCAN+rVV10": 0.14, "RPBE": 0.2, "rev-vdW-DF2": 0.09, "HSE06": 0.36}], "agreement": {"margin": 0.03, "all methods": {"on_each_member's_sign": {"agree": 3, "disagree": 0}, "on_each_pair's_order": {"agree": 3, "disagree": 0}}, "RPBE against r²SCAN+rVV10": {"on_each_member's_sign": {"agree": 3, "disagree": 0}, "on_each_pair's_order": {"agree": 3, "disagree": 0}, "mean_difference": 0.0467, "mean_absolute_difference_as_percent_of_the_mean_size": 9.0, "mean_absolute_difference_in_changes_between_members_as_percent_of_their_mean_size": 3.6}, "rev-vdW-DF2 against r²SCAN+rVV10": {"on_each_member's_sign": {"agree": 3, "disagree": 0}, "on_each_pair's_order": {"agree": 3, "disagree": 0}, "mean_difference": -0.0367, "mean_absolute_difference_as_percent_of_the_mean_size": 7.1, "mean_absolute_difference_in_changes_between_members_as_percent_of_their_mean_size": 1.8}, "HSE06 against r²SCAN+rVV10": {"on_each_member's_sign": {"agree": 3, "disagree": 0}, "on_each_pair's_order": {"agree": 3, "disagree": 0}, "mean_difference": 0.227, "mean_absolute_difference_as_percent_of_the_mean_size": 43.6, "mean_absolute_difference_in_changes_between_members_as_percent_of_their_mean_size": 0.9}}}, {"quantity": "the energy to take off CuX(g), in eV", "methods_and_checks": ["r²SCAN+rVV10. Each value is one local removal from the lowest structure that a search found, with ligands from within 5 Å. What stays behind was only relaxed, so a value is an upper bound, and can jump by several eV between members with the atom that was within reach and how well its hole heals. All the methods share those structures, so their agreement doesn't make such a jump a trend in etching. None has been checked against a measurement. RPBE, rev-vdW-DF2 and HSE06 are single points on the r²SCAN+rVV10 structures and lattice, and of those only rev-vdW-DF2 has dispersion. The cell keeps the untreated lattice, so a modified layer can be strained. Energies have no zero-point, thermal or spin–orbit terms, and none is a barrier."], "members": [{"member": "F", "note": "Bonds cut: 6 Cu–Cu and 1 Cu–O. It had 1 of its 1 ligand already.", "r²SCAN+rVV10": 3.7, "RPBE": 2.33, "rev-vdW-DF2": 3.15, "HSE06": 2.89}, {"member": "Cl", "note": "Bonds cut: 3 Cu–Cl and 1 Cu–O. It had 1 of its 1 ligand already.", "r²SCAN+rVV10": 2.63, "RPBE": 1.02, "rev-vdW-DF2": 2.06, "HSE06": 1.57}, {"member": "Br", "note": "Bonds cut: 2 Cu–Cu, 3 Cu–Br and 1 Cu–O. It had 1 of its 1 ligand already.", "r²SCAN+rVV10": 2.49, "RPBE": 0.78, "rev-vdW-DF2": 1.91, "HSE06": 1.4}], "agreement": {"margin": 0.03, "all methods": {"on_each_member's_sign": {"agree": 3, "disagree": 0}, "on_each_pair's_order": {"agree": 3, "disagree": 0}}, "RPBE against r²SCAN+rVV10": {"on_each_member's_sign": {"agree": 3, "disagree": 0}, "on_each_pair's_order": {"agree": 3, "disagree": 0}, "mean_difference": -1.56, "mean_absolute_difference_as_percent_of_the_mean_size": 53.2, "mean_absolute_difference_in_changes_between_members_as_percent_of_their_mean_size": 28.1}, "rev-vdW-DF2 against r²SCAN+rVV10": {"on_each_member's_sign": {"agree": 3, "disagree": 0}, "on_each_pair's_order": {"agree": 3, "disagree": 0}, "mean_difference": -0.567, "mean_absolute_difference_as_percent_of_the_mean_size": 19.3, "mean_absolute_difference_in_changes_between_members_as_percent_of_their_mean_size": 2.5}, "HSE06 against r²SCAN+rVV10": {"on_each_member's_sign": {"agree": 3, "disagree": 0}, "on_each_pair's_order": {"agree": 3, "disagree": 0}, "mean_difference": -0.987, "mean_absolute_difference_as_percent_of_the_mean_size": 33.6, "mean_absolute_difference_in_changes_between_members_as_percent_of_their_mean_size": 23.1}}}, {"quantity": "the energy to take off H₂O(g), in eV", "methods_and_checks": ["r²SCAN+rVV10. Each value is one local removal from the lowest structure that a search found, with ligands from within 5 Å. What stays behind was only relaxed, so a value is an upper bound, and can jump by several eV between members with the atom that was within reach and how well its hole heals. All the methods share those structures, so their agreement doesn't make such a jump a trend in etching. None has been checked against a measurement. RPBE, rev-vdW-DF2 and HSE06 are single points on the r²SCAN+rVV10 structures and lattice, and of those only rev-vdW-DF2 has dispersion. The cell keeps the untreated lattice, so a modified layer can be strained. Energies have no zero-point, thermal or spin–orbit terms, and none is a barrier."], "members": [{"member": "F", "note": "Bonds cut: 3 Cu–O and 1 F–H. It had 1 of its 2 ligands, and took 1 from other atoms.", "r²SCAN+rVV10": 1.24, "RPBE": 0.9, "rev-vdW-DF2": 1.29, "HSE06": 1.35}, {"member": "Cl", "note": "Bonds cut: 1 Cu–O. It had 2 of its 2 ligands already.", "r²SCAN+rVV10": 0.61, "RPBE": 0.0, "rev-vdW-DF2": 0.43, "HSE06": 0.34}, {"member": "Br", "note": "Bonds cut: 1 Cu–O. It had 2 of its 2 ligands already.", "r²SCAN+rVV10": 0.56, "RPBE": -0.04, "rev-vdW-DF2": 0.39, "HSE06": 0.33}], "agreement": {"margin": 0.03, "all methods": {"on_each_member's_sign": {"agree": 1, "disagree": 1, "too_close_to_tell": 1}, "on_each_pair's_order": {"agree": 2, "disagree": 0, "too_close_to_tell": 1}}, "RPBE against r²SCAN+rVV10": {"on_each_member's_sign": {"agree": 1, "disagree": 1, "too_close_to_tell": 1}, "on_each_pair's_order": {"agree": 3, "disagree": 0}, "mean_difference": -0.517, "mean_absolute_difference_as_percent_of_the_mean_size": 64.3, "mean_absolute_difference_in_changes_between_members_as_percent_of_their_mean_size": 39.7}, "rev-vdW-DF2 against r²SCAN+rVV10": {"on_each_member's_sign": {"agree": 3, "disagree": 0}, "on_each_pair's_order": {"agree": 3, "disagree": 0}, "mean_difference": -0.1, "mean_absolute_difference_as_percent_of_the_mean_size": 16.6, "mean_absolute_difference_in_changes_between_members_as_percent_of_their_mean_size": 33.8}, "HSE06 against r²SCAN+rVV10": {"on_each_member's_sign": {"agree": 3, "disagree": 0}, "on_each_pair's_order": {"agree": 2, "disagree": 0, "too_close_to_tell": 1}, "mean_difference": -0.13, "mean_absolute_difference_as_percent_of_the_mean_size": 25.3, "mean_absolute_difference_in_changes_between_members_as_percent_of_their_mean_size": 55.9}}}]}